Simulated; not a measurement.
{"formula": "RaTiTeO6", "space_group": "P-31c", "property": "effective masses", "method": {"name": "r²SCAN without spin–orbit coupling or phonons, as the bare bands' conductivity masses, averaged over each edge's carriers at 300 K", "program": "The DFT code and BoltzTraP2 26.3.1", "known_error": "In our tests against HSE06 with spin–orbit coupling, r²SCAN's mean masses were 8% off for the electrons of 12 semiconductors and 13% off for the holes of nine, which were mostly too light."}, "notes": ["A carrier's mass is the harmonic mean over directions.", "The distance to the next band is the least at one k-point, among the states within 0.1 eV of the edge.", "Spin–orbit coupling on its heavy atoms can change the masses markedly.", "Values are capped at 50 mₑ. A heavier mass is only rough, and the interpolation's noise can make it far too light.", "The remaining notes are on the crystal's structure and ground state.", "Nearly all the compounds of Ra from which the hull is built are copies of like elements' compounds, so a missing competing phase is likelier than usual.", "The gap in r²SCAN is typically 20 to 30% too narrow, by our tests."], "structure": {"cell": {"a": 5.249, "c": 11.852}, "sites": [["Ra", "2b", 0, 0, 0], ["Ti", "2c", "1/3", "2/3", 0.25], ["Te", "2d", "2/3", "1/3", 0.25], ["O", "12i", 0.0057, 0.3975, 0.6572]], "relaxed_in": "r²SCAN", "starting_structure": "a guess, made by putting other elements into another crystal's structure, with its cell estimated from like compounds, by learned potentials and a fit to DFT's volumes"}, "values": {"electron_mass_mₑ": 1.1, "electron_masses_by_direction_mₑ": {"in the ab plane": 0.74, "along c": "over 50"}, "electron_density_of_states_mass_mₑ": 2.1, "effective_density_of_conduction_states_at_300_K_per_cm3": 7.9e+19, "conduction_bottom_at": "Γ", "distance_to_the_next_conduction_band_eV": 0.0, "hole_mass_mₑ": 1.8, "hole_masses_by_direction_mₑ": {"in the ab plane": 2.4, "along c": 1.2}, "hole_density_of_states_mass_mₑ": 1.7, "effective_density_of_valence_states_at_300_K_per_cm3": 5.8e+19, "valence_top_at": "Γ", "distance_to_the_next_valence_band_eV": 0.2}, "ground_state": {"method": "r²SCAN", "program": "dft", "energy_above_hull_meV_per_atom": 0, "magnetic_order": "none"}, "notes_on_the_results": {"notes": ["Electrons, whose edge lies at Γ: 0.74 mₑ in the ab plane and 99 along c, with a harmonic mean of 1.11. Their density-of-states mass, with all bands and valleys, is 2.14 mₑ. At the edge's own wavevector, the next band lies 0.02 eV higher. Among the states within 0.1 eV of the edge, that vertical distance falls to zero."]}, "run_times": {"this_property": ["r²SCAN single point with band energies (18 atoms, 48 k-points, bands at 35 k-points): 26 s on 4 vCPUs (Intel Xeon).", "r²SCAN single point with band energies, 4 runs (18 atoms, 48 k-points): from 17 s (bands at 81 k-points) to 62 s (bands at 320 k-points) on 16 vCPUs (Intel Xeon), summing to 2.5 min.", "BoltzTraP2, band interpolation and Boltzmann transport (18 atoms, 8 bands, 202 irreducible k-points): 6 s on 4 vCPUs (AMD EPYC).", "Together these used 42 vCPU-minutes."]}}